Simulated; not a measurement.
{"series": "Single impacts of Ar at 50 eV on bare monoclinic HfO₂(-111), aimed at point 1 of an evenly scattered sequence", "what_changes": "the angle from the normal", "about": "These values are gathered from the members' own records, and the series may have further members that aren't given here. A pair of members is compared in the methods that have both. The methods disagree on it if two put it in opposite orders, each by more than any stated margin, and it's otherwise too close to tell if one is within that margin. Signs are counted likewise. A percentage is null where the mean size is within the margin. Agreement between methods doesn't show that they're right.", "quantities": [{"quantity": "the share of its energy that the projectile takes away, in %", "methods_and_checks": ["Each value is from one trajectory of a neutral atom into a slab at rest, by Born–Oppenheimer dynamics in VASP in the functional that is named. It hasn't been checked against measurements. The periodic cells are small, which can change what leaves and the damage. Such cells were tested against much larger ones with Ar, on a learned potential. Where either cell lost an atom off its top, both lost as many in about 70%. The counts of broken bonds differed by 28% of their mean. Bonds are judged by distance."], "members": [{"member": "0°", "note": "In r²SCAN: The Ar hasn't left by the end, when it's 1.4 Å beneath the host's top, with 0.4 eV of kinetic energy. Once relaxed it lies 2.4 Å beneath the host's top, 2.49 Å from the nearest O. Nothing leaves within 385 fs. Once relaxed, atoms of the slab that have moved by over 1 Å: 4 O (the deepest began 3.5 Å beneath the host's top), of which 1 took a like atom's place. The furthest move is 3.02 Å. Bonds between its remaining atoms that are broken: 6 Hf–O. New ones: 6 Hf–O (2.04 to 2.30 Å)."}, {"member": "30°", "note": "In r²SCAN: The Ar is reflected, and keeps 23.87 eV (47.7% of its energy). Nothing else leaves within 323 fs. Once relaxed, atoms of the slab that have moved by over 1 Å: 1 Hf (it began 1.2 Å beneath the host's top). The furthest move is 2.04 Å. Bonds between its remaining atoms that are broken: 3 Hf–O. New ones: 3 Hf–O (2.24 to 2.35 Å).", "r²SCAN": 47.7}, {"member": "55°", "note": "In r²SCAN: The Ar is reflected, and keeps 9.24 eV (18.5% of its energy). Knocked off the top: O. Once relaxed, the slab's remaining atoms are within 0.3 Å of their places, and no bond between them is broken or new.", "r²SCAN": 18.5}, {"member": "75°", "note": "In r²SCAN: The Ar is reflected, and keeps 21.63 eV (43.3% of its energy). Nothing else leaves within 294 fs. Once relaxed, atoms of the slab that have moved by over 1 Å: 2 O (the deepest began 1.2 Å beneath the host's top), of which 2 took a like atom's place. The furthest move is 2.79 Å. Bonds between its remaining atoms that are broken: 3 Hf–O. New ones: 3 Hf–O (1.97 to 2.14 Å). That is only a rearrangement, within 0.2 eV of the untouched slab's energy.", "r²SCAN": 43.3}]}, {"quantity": "the projectile's greatest depth beneath the host's highest atom, in Å", "methods_and_checks": ["Each value is from one trajectory of a neutral atom into a slab at rest, by Born–Oppenheimer dynamics in VASP in the functional that is named. It hasn't been checked against measurements."], "members": [{"member": "0°", "r²SCAN": 2.99}, {"member": "30°", "r²SCAN": -0.03}, {"member": "55°", "r²SCAN": 0.01}, {"member": "75°", "r²SCAN": -0.9}]}, {"quantity": "the greatest kinetic energy of any of the slab's atoms, in eV", "methods_and_checks": ["Each value is from one trajectory of a neutral atom into a slab at rest, by Born–Oppenheimer dynamics in VASP in the functional that is named. It hasn't been checked against measurements."], "members": [{"member": "0°", "r²SCAN": 14.25}, {"member": "30°", "r²SCAN": 19.18}, {"member": "55°", "r²SCAN": 20.79}, {"member": "75°", "r²SCAN": 15.99}]}, {"quantity": "the potential energy at the step with the greatest force on the projectile, in eV", "methods_and_checks": ["Single points in VASP on structures from one r²SCAN trajectory for each member, counted from the slab at rest and the projectile far away. All the methods share those structures, and what an impact leaves is partly chance, so their agreement doesn't make a jump between members a trend. No such energy has been checked against a measurement."], "members": [{"member": "0°", "r²SCAN": 21.4, "r²SCAN+rVV10": 21.17, "PBEsol": 20.22, "RPBE": 22.21}, {"member": "30°", "r²SCAN": 37.02, "r²SCAN+rVV10": 36.83, "PBEsol": 35.92, "RPBE": 37.85}, {"member": "55°", "r²SCAN": 21.1, "r²SCAN+rVV10": 20.86, "PBEsol": 19.89, "RPBE": 21.96}, {"member": "75°", "r²SCAN": 14.16, "r²SCAN+rVV10": 13.99, "PBEsol": 13.37, "RPBE": 14.64}], "agreement": {"margin": 0.2, "all methods": {"on_each_member's_sign": {"agree": 4, "disagree": 0}, "on_each_pair's_order": {"agree": 6, "disagree": 0}}, "r²SCAN+rVV10 against r²SCAN": {"on_each_member's_sign": {"agree": 4, "disagree": 0}, "on_each_pair's_order": {"agree": 6, "disagree": 0}, "mean_difference": -0.208, "mean_absolute_difference_as_percent_of_the_mean_size": 0.9, "mean_absolute_difference_in_changes_between_members_as_percent_of_their_mean_size": 0.4}, "PBEsol against r²SCAN": {"on_each_member's_sign": {"agree": 4, "disagree": 0}, "on_each_pair's_order": {"agree": 6, "disagree": 0}, "mean_difference": -1.07, "mean_absolute_difference_as_percent_of_the_mean_size": 4.6, "mean_absolute_difference_in_changes_between_members_as_percent_of_their_mean_size": 1.9}, "RPBE against r²SCAN": {"on_each_member's_sign": {"agree": 4, "disagree": 0}, "on_each_pair's_order": {"agree": 6, "disagree": 0}, "mean_difference": 0.745, "mean_absolute_difference_as_percent_of_the_mean_size": 3.2, "mean_absolute_difference_in_changes_between_members_as_percent_of_their_mean_size": 1.7}}}, {"quantity": "the lasting energy of the relaxed slab and of all that left it, in eV", "methods_and_checks": ["Single points in VASP on structures from one r²SCAN trajectory for each member, counted from the slab at rest and the projectile far away. All the methods share those structures, and what an impact leaves is partly chance, so their agreement doesn't make a jump between members a trend. No such energy has been checked against a measurement. The periodic cells are small, which can change what leaves and the damage. Such cells were tested against much larger ones with Ar, on a learned potential. Where either cell lost an atom off its top, both lost as many in about 70%. The counts of broken bonds differed by 28% of their mean. Bonds are judged by distance."], "members": [{"member": "0°", "r²SCAN": 5.31, "r²SCAN+rVV10": 4.92, "PBEsol": 4.83, "RPBE": 6.31}, {"member": "30°", "r²SCAN": 3.87, "r²SCAN+rVV10": 3.98, "PBEsol": 3.62, "RPBE": 3.21}, {"member": "55°", "r²SCAN": 9.54, "r²SCAN+rVV10": 9.61, "PBEsol": 9.93, "RPBE": 9.12}, {"member": "75°", "r²SCAN": -0.01, "r²SCAN+rVV10": -0.01, "PBEsol": -0.02, "RPBE": -0.03}], "agreement": {"margin": 0.3, "all methods": {"on_each_member's_sign": {"agree": 3, "disagree": 0, "too_close_to_tell": 1}, "on_each_pair's_order": {"agree": 6, "disagree": 0}}, "r²SCAN+rVV10 against r²SCAN": {"on_each_member's_sign": {"agree": 3, "disagree": 0, "too_close_to_tell": 1}, "on_each_pair's_order": {"agree": 6, "disagree": 0}, "mean_difference": -0.0525, "mean_absolute_difference_as_percent_of_the_mean_size": 3.0, "mean_absolute_difference_in_changes_between_members_as_percent_of_their_mean_size": 5.2}, "PBEsol against r²SCAN": {"on_each_member's_sign": {"agree": 3, "disagree": 0, "too_close_to_tell": 1}, "on_each_pair's_order": {"agree": 6, "disagree": 0}, "mean_difference": -0.0875, "mean_absolute_difference_as_percent_of_the_mean_size": 6.0, "mean_absolute_difference_in_changes_between_members_as_percent_of_their_mean_size": 9.5}, "RPBE against r²SCAN": {"on_each_member's_sign": {"agree": 3, "disagree": 0, "too_close_to_tell": 1}, "on_each_pair's_order": {"agree": 6, "disagree": 0}, "mean_difference": -0.025, "mean_absolute_difference_as_percent_of_the_mean_size": 11.2, "mean_absolute_difference_in_changes_between_members_as_percent_of_their_mean_size": 17.9}}}]}